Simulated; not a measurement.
{"formula": "Rb3ScAs2", "space_group": "Ibam", "property": "band gap", "method": {"name": "HSE06, without phonons or spin–orbit coupling, but for the values that name the coupling", "program": "dft", "known_error": "In our tests on 150 semiconductors to which it gave 1 to 4 eV, HSE06 missed the measured gap by 0.3 eV on average, and was up to about 1 eV too narrow in ionic ones."}, "values": {"band_gap_eV": 1.27, "gap_type": "direct", "valence_top_at": "Γ", "conduction_bottom_at": "Γ", "least_direct_gap_eV": 1.27, "band_gap_with_spin_orbit_eV": 1.26}, "structure": {"cell": {"a": 8.175, "b": 15.243, "c": 6.983}, "sites": [["Rb", "4a", 0, 0, 0.25], ["Rb", "8j", 0.2161, 0.3145, 0], ["Sc", "4b", 0.5, 0, 0.25], ["As", "8j", 0.1802, 0.5924, 0]], "relaxed_in": "r²SCAN+rVV10", "starting_structure": "a guess, made by putting other elements into another crystal's structure, and relaxing or resizing it with learned potentials"}, "ground_state": {"method": "r²SCAN+rVV10", "program": "dft", "energy_above_hull_meV_per_atom": 0, "band_gap_eV": 0.97, "magnetic_order": "none"}, "notes_on_the_results": {"notes": ["The gap with spin–orbit coupling is HSE06's, less the 0.01 eV that the coupling takes from the gap in r²SCAN on this structure."]}, "run_times": {"this_property": ["HSE06 single point with band energies (12 atoms, 32 k-points, bands at 2 k-points): 19 s on 16 vCPUs (AMD EPYC).", "r²SCAN single point, 2 runs (12 atoms): 10 s (24 k-points) and 12 s (96 k-points) on 4 vCPUs.", "r²SCAN single point with band energies (12 atoms, 24 k-points, bands at 58 k-points): 10 s on 16 vCPUs (AMD EPYC).", "r²SCAN single point with band energies (12 atoms, 24 k-points, bands at 16 k-points): 11 s on 4 vCPUs (AMD EPYC).", "r²SCAN+SOC single point with band energies (12 atoms, 24 k-points, with a search for the band edges over many further k-points): 55 s on 16 vCPUs (Intel Xeon).", "Together these used 25 vCPU-minutes.", "Of these, the runs added for a study of the band edges with spin–orbit coupling (methods run: r²SCAN, r²SCAN+SOC) used 20 vCPU-minutes.", "A calculation may also rest on runs that weren't added for it."]}}